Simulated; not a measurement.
{"material": "P6₃/mmc NiSb(10-11) on P-3m1 SrZn₂As₂(0001)", "family": "metals on semiconductors and insulators", "design": {"substrate": "SrZn2As2", "film": "NiSb", "fit": 1}, "method": "One abrupt interface between two stoichiometric slabs in vacuum, at 0 K, with the film strained to the substrate. Indices are on the axes of each space group's standard setting. Each crystal was relaxed beforehand in r²SCAN+rVV10 in VASP. The learned potential PET-MAD ranked its faces and endings, and with D3 chose the arrangement, and but for magnetic metals and some other magnets set the film's thinning and inner displacements and each slab's far face, which DFT holds as they are. r²SCAN+rVV10 in our DFT code (PAW, 480 eV, dipole correction) relaxed up to 6 Å on each side of the interface, and the same atoms of each slab alone, for up to three pairs of endings. The values are those of the pair with the highest work of separation less the cost of its two cuts, which is the potential's less what the bare slabs gain in DFT. Band edges are those of the unstrained bulk crystals in HSE06, plus any spin–orbit shift from r²SCAN in VASP, lined up by the atoms' potentials in each slab's middle, and followed to the interface along any field there.", "check_against_measurements": {"summary": "The barriers were compared with published measurements on 249 pairs, whatever face was measured and with a pair's two barriers related by its measured gap, and were 0.45 eV off for electrons and 0.53 for holes (root mean square), with the largest misses on wide gaps. Their differences between two substrates under one metal beat predicting none, though for electrons only narrowly without the gaps of over 5 eV, but those between two metals on one substrate didn't: they were 0.44 eV off against 0.38, though 70% of those measured at 0.2 eV or more had the right sign. The works were compared with those of 62 pairs, mostly from liquid drops on ceramics or glass and then raised by 28% (the median by which the solid metals' calculated surface energies exceed their liquids' measured surface tensions), and were 0.76 J/m² too high on average, most of all on nitrides, SiC and diamond, and their differences were worse than predicting none (1.04 against 0.54 J/m²). The dipole is unchecked. Where two metals' barriers were calculated to differ by 0.65 eV or more, the measured difference was typically a third of that, so a ranking of metals is the calculation's, and may not hold in real contacts. The 25 electron barriers that were calculated at 0.6 eV or less, with 1.5 eV or more for holes, were 0.5 eV too low on average. About a fifth of the library was added after this comparison: most of its magnets, ordered alloys and semimetals, every crystal of over 24 atoms, and those with Pr, Nd or a noble gas. Eleven electron barriers with those metals, seven of them Cr's, were then 0.77 eV off, or 0.43 without Cr on BN, which was 2.2 eV too low. Three more were stopped unfinished.", "properties": {"electron barrier": {"bar": "missed, with an error in a change of substrate of 0.63 eV, against a bar of 0.40 and 1.31 for predicting no change", "least_change_taken_as_resolved": "0.65 eV"}, "hole barrier": {"bar": "missed, with an error in a change of substrate of 0.80 eV, against a bar of 0.40 and 1.71 for predicting no change", "least_change_taken_as_resolved": "0.8 eV"}}, "failed": {"a barrier's change between two metals on one substrate": "an error of 0.44 eV, against a bar of 0.40 and 0.38 for predicting no change", "work of separation": "an error in a change of 1.04 J/m², against a bar of 0.45 and 0.54 for predicting no change"}}, "known_limit": "Against measurements of liquid metals on crystals with a gap, this method's works of separation did worse than predicting no change. They are those of ideal, clean faces, and can be many times the measured ones, above all on diamond, SiC and nitrides.", "warnings": ["Nothing tests how far the two crystals would react in time, or whether this interface could be grown. Other faces, endings or oxygen contents can give very different values."], "substrate": {"formula": "SrZn2As2", "space_group": "P-3m1", "lattice_lengths_A": [4.202, 4.202, 7.247], "face": "(0001)", "cells_in_the_ending": 1, "outer_planes_before_relaxing": "Zn, As at 0.7 Å, Sr at 2.7 Å", "on_the_relaxed_bare_face": "each element's outermost atom lies at a depth of 0.0 Å for Zn, 0.4 Å for As and 2.5 Å for Sr", "hse06_gap_eV": 1.09, "r2scan_rvv10_gap_without_spin_orbit_coupling_eV": 0.73, "spin_orbit_coupling_included": true, "bare_ionisation_energy_eV": 4.72, "bare_electron_affinity_eV": 3.63}, "film": {"formula": "NiSb", "space_group": "P6_3/mmc", "lattice_lengths_A": [3.915, 3.915, 5.102], "face": "(10-11)", "cells_in_the_ending": 1, "outer_planes_before_relaxing": "Ni, NiSb at 1.3 Å, Sb at 1.6 Å, Ni at 2.8 Å", "on_the_relaxed_bare_face": "each element's outermost atom lies at a depth of 0.0 Å for Ni and 0.7 Å for Sb", "note": "The lattice lengths are the unstrained crystal's, and the bare levels the strained film's.", "bare_work_function_eV": 4.41}, "fit": "4 cells of NiSb(10-11) on 6 of SrZn₂As₂(0001), with [01-1-1] along [11-20], in 91.8 Å² and 200 atoms; the film is strained by −0.6% and −3.8% in the plane and +2.3% along its normal", "values": {"electron_barrier_eV": 0.81, "hole_barrier_eV": 0.28, "work_of_separation_J_per_m2": 1.56, "shortest_distance_across_A": 2.32, "interface_dipole_eV": -0.02}, "standard_errors": {}, "definitions": {"electron_barrier_eV": "The substrate's conduction edge less the Fermi level.", "hole_barrier_eV": "The Fermi level less the substrate's valence edge.", "work_of_separation_J_per_m2": "The energy to part the interface into two relaxed slabs, with the film still strained.", "shortest_distance_across_A": "The shortest distance between an atom of the substrate and one of the film.", "interface_dipole_eV": "How far joining raises the film's levels against the substrate's, from where a common vacuum level puts them."}, "search": ["the learned potential PET-MAD, with D3's dispersion, relaxed 32 placings of 2 pairs of endings, and has a work of separation of 1.67 J/m² for this one", "SrZn₂As₂ ends, before relaxing and in one cell of its face, in Zn, As at 0.7 Å, Sr at 2.7 Å", "NiSb ends, before relaxing and in one cell of its face, in Ni, NiSb at 1.3 Å, Sb at 1.6 Å, Ni at 2.8 Å"], "other_endings": ["in the same DFT with NiSb ending in NiSb, Sb at 0.5 Å, Ni at 1.6 Å, NiSb at 2.9 Å, which ranks 0.79 J/m² behind: electron barrier 0.92 eV, hole barrier 0.17 eV, dipole +0.17 eV and work of separation 0.76 J/m², with a bare work function of 4.71 eV for NiSb and Ni–Zn nearest across (its joined cell's furthest atom, of As, moved 0.39 Å)"], "bonding": "shortest distance across 2.32 Å (Ni–As, the film's atom first); contacts within 1.17 times their covalent radii and 0.7 Å of both atoms' shortest: Ni–As 5.4 per nm² at 2.32–2.61 Å, Ni–Zn 10.9 per nm² at 2.42–2.69 Å, Sb–Zn 2.2 per nm² at 2.81–2.98 Å", "structure": {"cell_A": [[-8.404, 0.0, 0.0], [2.101, -10.918, 0.0], [0.0, 0.0, 56.0]], "symbols": "Zn As Sr As Zn Zn As Sr As Zn Zn As Sr As Zn Zn As Sr As Zn Zn As Sr As Zn Zn As Sr As Zn Zn As Sr As Zn Zn As Sr As Zn Zn As Sr As Zn Zn As Sr As Zn Zn As Sr As Zn Zn As Sr As Zn Zn As Sr As Zn Zn As Sr As Zn Zn As Sr As Zn Zn As Sr As Zn Zn As Sr As Zn Zn As Sr As Zn Zn As Sr As Zn Zn As Sr As Zn Zn As Sr As Zn Zn As Sr As Zn Zn As Sr As Zn Zn As Sr As Zn Sb Ni Sb Ni Sb Ni Sb Ni Sb Ni Sb Ni Sb Ni Sb Ni Sb Ni Sb Ni Sb Ni Sb Ni Sb Ni Sb Ni Sb Ni Sb Ni Sb Ni Sb Ni Sb Ni Sb Ni Sb Ni Sb Ni Sb Ni Sb Ni Sb Ni Sb Ni Sb Ni Sb Ni Sb Ni Sb Ni Sb Ni Sb Ni Sb Ni Sb Ni Sb Ni Sb Ni Sb Ni Sb Ni Sb Ni Sb Ni", "substrate_atoms": 120, "positions_from_the_learned_potential_A": [[-2.1, -6.06, 7.31], [-4.21, -4.85, 7.66], [-4.2, -7.27, 9.77], [-2.1, -6.07, 11.74], [-4.2, -4.85, 12.46], [-2.1, -6.07, 14.33], [-4.2, -4.85, 15.05], [-4.2, -7.28, 17.02], [-2.1, -6.07, 18.99], [-4.2, -4.85, 19.71], [-2.1, -6.07, 21.57], [-4.2, -4.85, 22.29], [-4.2, -7.28, 24.26], [-2.1, -6.07, 26.23], [-4.2, -4.85, 26.95], [-2.1, -6.07, 28.82], [-4.2, -4.85, 29.55], [-4.17, -7.28, 31.51], [-1.97, -6.13, 33.61], [-4.03, -4.95, 34.1], [-4.2, -2.43, 7.31], [-6.31, -1.21, 7.66], [-6.3, -3.64, 9.77], [-4.2, -2.43, 11.74], [-6.3, -1.21, 12.46], [-4.2, -2.43, 14.33], [-6.3, -1.21, 15.05], [-6.3, -3.64, 17.02], [-4.2, -2.43, 18.99], [-6.3, -1.21, 19.71], [-4.2, -2.43, 21.57], [-6.3, -1.21, 22.29], [-6.3, -3.64, 24.26], [-4.2, -2.43, 26.23], [-6.3, -1.21, 26.95], [-4.2, -2.43, 28.82], [-6.3, -1.23, 29.52], [-6.27, -3.63, 31.56], [-4.27, -2.47, 33.94], [-6.43, -1.02, 34.33], [-6.3, -6.06, 7.31], [-0.0, -4.85, 7.66], [0.0, -7.27, 9.77], [-6.3, -6.07, 11.74], [0.0, -4.85, 12.46], [-6.3, -6.07, 14.33], [0.0, -4.85, 15.05], [0.0, -7.28, 17.02], [-6.3, -6.07, 18.99], [0.0, -4.85, 19.71], [-6.3, -6.07, 21.57], [0.0, -4.85, 22.29], [0.0, -7.28, 24.26], [-6.3, -6.07, 26.23], [0.0, -4.85, 26.95], [-6.3, -6.07, 28.82], [-0.0, -4.83, 29.56], [0.02, -7.23, 31.46], [-6.25, -6.06, 33.52], [0.07, -4.77, 34.14], [-0.0, -2.43, 7.31], [-2.1, -1.21, 7.66], [-2.1, -3.64, 9.77], [0.0, -2.43, 11.74], [-2.1, -1.21, 12.46], [0.0, -2.43, 14.33], [-2.1, -1.21, 15.05], [-2.1, -3.64, 17.02], [0.0, -2.43, 18.99], [-2.1, -1.21, 19.71], [0.0, -2.43, 21.57], [-2.1, -1.21, 22.29], [-2.1, -3.64, 24.26], [0.0, -2.43, 26.23], [-2.1, -1.21, 26.95], [0.0, -2.43, 28.82], [-2.12, -1.23, 29.54], [-2.15, -3.65, 31.56], [-0.02, -2.4, 33.37], [-2.1, -1.15, 34.16], [-0.0, -9.7, 7.31], [-2.1, -8.49, 7.66], [-2.1, -10.91, 9.77], [0.0, -9.7, 11.74], [-2.1, -8.49, 12.46], [0.0, -9.7, 14.33], [-2.1, -8.49, 15.05], [-4.2, -0.0, 17.02], [0.0, -9.7, 18.99], [-2.1, -8.49, 19.71], [0.0, -9.7, 21.57], [-2.1, -8.49, 22.29], [-4.2, -0.0, 24.26], [0.0, -9.7, 26.23], [-2.1, -8.49, 26.95], [0.0, -9.7, 28.82], [-2.1, -8.5, 29.54], [-4.27, -0.06, 31.52], [0.0, -9.69, 33.25], [-2.15, -8.74, 34.07], [-4.2, -9.7, 7.31], [-6.31, -8.49, 7.66], [-6.3, -10.91, 9.77], [-4.2, -9.7, 11.74], [-6.3, -8.49, 12.46], [-4.2, -9.7, 14.33], [-6.3, -8.49, 15.05], [0.0, 0.0, 17.02], [-4.2, -9.7, 18.99], [-6.3, -8.49, 19.71], [-4.2, -9.7, 21.57], [-6.3, -8.49, 22.29], [0.0, 0.0, 24.26], [-4.2, -9.7, 26.23], [-6.3, -8.49, 26.95], [-4.2, -9.7, 28.82], [-6.3, -8.48, 29.52], [-8.4, -0.0, 31.41], [-4.3, -9.7, 33.36], [-6.48, -8.48, 34.33], [-1.21, -10.43, 48.69], [-6.58, -2.46, 48.15], [-4.09, -2.7, 48.14], [-2.38, -1.22, 46.91], [-6.46, -2.41, 45.7], [-3.93, -2.64, 45.48], [-3.99, -0.12, 45.24], [-5.46, -4.05, 44.02], [-3.78, -2.52, 42.87], [-3.85, -0.01, 42.6], [-7.08, -2.96, 42.33], [-5.4, -1.43, 41.16], [-1.62, -10.82, 39.98], [-6.93, -2.85, 39.71], [-4.41, -3.07, 39.41], [-2.77, -1.56, 38.3], [-6.78, -2.8, 37.11], [-4.26, -2.97, 36.49], [-4.29, -0.42, 36.56], [-6.02, -4.53, 35.4], [-3.84, -7.7, 48.69], [1.3, -10.65, 48.15], [-4.61, -10.89, 48.14], [-2.9, -9.41, 46.91], [1.42, -10.6, 45.7], [-4.45, -10.82, 45.48], [-4.52, -8.3, 45.24], [-8.09, -1.32, 44.02], [-4.3, -10.71, 42.87], [-4.38, -8.2, 42.6], [-1.3, -0.23, 42.33], [-5.93, -9.62, 41.16], [-4.23, -8.09, 39.99], [-1.16, -0.13, 39.72], [-7.01, -0.33, 39.47], [-3.23, -9.73, 38.3], [-0.96, -0.05, 37.14], [-6.8, -0.27, 36.86], [-4.8, -8.61, 36.55], [-0.05, -1.75, 35.58], [-6.46, -4.97, 48.69], [-1.33, -7.92, 48.15], [1.16, -8.16, 48.14], [-5.53, -6.68, 46.91], [-1.21, -7.87, 45.7], [1.33, -8.09, 45.48], [-7.14, -5.57, 45.24], [-0.21, -9.51, 44.02], [1.48, -7.98, 42.87], [-7.0, -5.47, 42.6], [-1.83, -8.42, 42.33], [-0.15, -6.89, 41.16], [-6.86, -5.36, 40.02], [-1.68, -8.32, 39.7], [0.86, -8.53, 39.46], [-5.85, -7.0, 38.34], [-1.51, -8.22, 37.05], [1.11, -8.44, 36.86], [0.85, -5.97, 36.7], [-0.42, -9.9, 35.51], [-0.69, -2.24, 48.69], [-3.95, -5.19, 48.15], [-1.46, -5.43, 48.14], [0.25, -3.95, 46.91], [-3.84, -5.14, 45.7], [-1.3, -5.36, 45.48], [-1.36, -2.85, 45.24], [-2.84, -6.78, 44.02], [-1.15, -5.25, 42.87], [-1.23, -2.74, 42.6], [-4.46, -5.69, 42.33], [-2.78, -4.16, 41.16], [-1.1, -2.62, 39.99], [-4.32, -5.56, 39.71], [-1.78, -5.81, 39.5], [-0.09, -4.28, 38.38], [-4.21, -5.47, 37.08], [-1.63, -5.67, 36.96], [-1.73, -3.2, 36.68], [-3.1, -7.01, 35.47]], "relaxed_positions_A": [[-2.1, -6.06, 7.31], [-4.21, -4.85, 7.66], [-4.2, -7.27, 9.77], [-2.1, -6.07, 11.74], [-4.2, -4.85, 12.46], [-2.1, -6.07, 14.33], [-4.2, -4.85, 15.05], [-4.2, -7.28, 17.02], [-2.1, -6.07, 18.99], [-4.2, -4.85, 19.71], [-2.1, -6.07, 21.57], [-4.2, -4.85, 22.29], [-4.2, -7.28, 24.26], [-2.1, -6.07, 26.23], [-4.2, -4.85, 26.95], [-2.1, -6.07, 28.82], [-4.2, -4.85, 29.54], [-4.17, -7.29, 31.51], [-1.99, -6.13, 33.57], [-4.05, -4.96, 34.1], [-4.2, -2.43, 7.31], [-6.31, -1.21, 7.66], [-6.3, -3.64, 9.77], [-4.2, -2.43, 11.74], [-6.3, -1.21, 12.46], [-4.2, -2.43, 14.33], [-6.3, -1.21, 15.05], [-6.3, -3.64, 17.02], [-4.2, -2.43, 18.99], [-6.3, -1.21, 19.71], [-4.2, -2.43, 21.57], [-6.3, -1.21, 22.29], [-6.3, -3.64, 24.26], [-4.2, -2.43, 26.23], [-6.3, -1.21, 26.95], [-4.2, -2.43, 28.82], [-6.3, -1.23, 29.52], [-6.25, -3.63, 31.55], [-4.24, -2.48, 33.95], [-6.41, -1.01, 34.36], [-6.3, -6.06, 7.31], [-0.0, -4.85, 7.66], [0.0, -7.27, 9.77], [-6.3, -6.07, 11.74], [0.0, -4.85, 12.46], [-6.3, -6.07, 14.33], [0.0, -4.85, 15.05], [0.0, -7.28, 17.02], [-6.3, -6.07, 18.99], [0.0, -4.85, 19.71], [-6.3, -6.07, 21.57], [0.0, -4.85, 22.29], [0.0, -7.28, 24.26], [-6.3, -6.07, 26.23], [0.0, -4.85, 26.95], [-6.3, -6.07, 28.82], [0.0, -4.83, 29.55], [0.03, -7.24, 31.46], [-6.26, -6.05, 33.52], [0.06, -4.76, 34.11], [-0.0, -2.43, 7.31], [-2.1, -1.21, 7.66], [-2.1, -3.64, 9.77], [0.0, -2.43, 11.74], [-2.1, -1.21, 12.46], [0.0, -2.43, 14.33], [-2.1, -1.21, 15.05], [-2.1, -3.64, 17.02], [0.0, -2.43, 18.99], [-2.1, -1.21, 19.71], [0.0, -2.43, 21.57], [-2.1, -1.21, 22.29], [-2.1, -3.64, 24.26], [0.0, -2.43, 26.23], [-2.1, -1.21, 26.95], [0.0, -2.43, 28.82], [-2.11, -1.22, 29.54], [-2.13, -3.64, 31.54], [0.01, -2.39, 33.36], [-2.06, -1.16, 34.16], [-0.0, -9.7, 7.31], [-2.1, -8.49, 7.66], [-2.1, -10.91, 9.77], [0.0, -9.7, 11.74], [-2.1, -8.49, 12.46], [0.0, -9.7, 14.33], [-2.1, -8.49, 15.05], [-4.2, 0.0, 17.02], [0.0, -9.7, 18.99], [-2.1, -8.49, 19.71], [0.0, -9.7, 21.57], [-2.1, -8.49, 22.29], [-4.2, 0.0, 24.26], [0.0, -9.7, 26.23], [-2.1, -8.49, 26.95], [0.0, -9.7, 28.82], [-2.09, -8.5, 29.53], [-4.27, -0.05, 31.52], [-0.02, -9.7, 33.26], [-2.14, -8.71, 34.07], [-4.2, -9.7, 7.31], [-6.31, -8.49, 7.66], [-6.3, -10.91, 9.77], [-4.2, -9.7, 11.74], [-6.3, -8.49, 12.46], [-4.2, -9.7, 14.33], [-6.3, -8.49, 15.05], [0.0, 0.0, 17.02], [-4.2, -9.7, 18.99], [-6.3, -8.49, 19.71], [-4.2, -9.7, 21.57], [-6.3, -8.49, 22.29], [0.0, 0.0, 24.26], [-4.2, -9.7, 26.23], [-6.3, -8.49, 26.95], [-4.2, -9.7, 28.82], [-6.3, -8.48, 29.52], [-8.4, 0.01, 31.43], [-4.3, -9.68, 33.39], [-6.53, -8.48, 34.34], [-1.22, -10.44, 48.73], [-6.58, -2.47, 48.2], [-4.09, -2.71, 48.19], [-2.38, -1.22, 46.95], [-6.47, -2.42, 45.74], [-3.93, -2.64, 45.53], [-4.0, -0.12, 45.28], [-5.47, -4.06, 44.06], [-3.78, -2.53, 42.91], [-3.86, -0.02, 42.64], [-7.09, -2.97, 42.38], [-5.41, -1.44, 41.2], [-1.63, -10.83, 40.01], [-6.94, -2.84, 39.74], [-4.41, -3.06, 39.46], [-2.77, -1.56, 38.32], [-6.77, -2.81, 37.14], [-4.25, -2.98, 36.52], [-4.3, -0.42, 36.55], [-6.02, -4.53, 35.44], [-3.84, -7.71, 48.73], [1.3, -10.65, 48.2], [-4.62, -10.9, 48.19], [-2.91, -9.41, 46.95], [1.41, -10.61, 45.74], [-4.46, -10.83, 45.53], [-4.52, -8.31, 45.28], [-8.09, -1.33, 44.06], [-4.31, -10.72, 42.91], [-4.38, -8.21, 42.64], [-1.31, -0.24, 42.38], [-5.93, -9.63, 41.2], [-4.24, -8.09, 40.02], [-1.16, -0.12, 39.75], [-7.01, -0.32, 39.49], [-3.24, -9.72, 38.32], [-0.96, -0.06, 37.14], [-6.8, -0.28, 36.9], [-4.81, -8.6, 36.56], [-0.02, -1.76, 35.6], [-6.47, -4.98, 48.73], [-1.33, -7.92, 48.2], [1.16, -8.17, 48.19], [-5.53, -6.68, 46.95], [-1.22, -7.88, 45.74], [1.32, -8.1, 45.53], [-7.15, -5.58, 45.28], [-0.21, -9.52, 44.06], [1.47, -7.99, 42.91], [-7.01, -5.48, 42.64], [-1.84, -8.43, 42.38], [-0.15, -6.9, 41.2], [-6.87, -5.37, 40.05], [-1.69, -8.31, 39.72], [0.86, -8.53, 39.49], [-5.86, -6.99, 38.36], [-1.52, -8.22, 37.04], [1.1, -8.44, 36.91], [0.83, -5.97, 36.72], [-0.4, -9.9, 35.53], [-0.69, -2.25, 48.73], [-3.96, -5.2, 48.2], [-1.47, -5.44, 48.19], [0.24, -3.95, 46.95], [-3.84, -5.15, 45.74], [-1.3, -5.37, 45.53], [-1.37, -2.85, 45.28], [-2.84, -6.79, 44.06], [-1.15, -5.26, 42.91], [-1.23, -2.75, 42.64], [-4.46, -5.7, 42.38], [-2.78, -4.17, 41.2], [-1.1, -2.63, 40.03], [-4.32, -5.56, 39.75], [-1.79, -5.8, 39.54], [-0.1, -4.28, 38.41], [-4.23, -5.47, 37.11], [-1.65, -5.68, 37.03], [-1.73, -3.2, 36.68], [-3.09, -6.97, 35.48]], "largest_force_eV_per_A": 0.019}, "run_times": ["structure search with the learned potential PET-MAD and D3 (200 atoms): 304 s on 16 vCPUs (AMD EPYC).", "r²SCAN+rVV10 potentials and edges of a bulk crystal in our DFT code (5 atoms): 5 s on 16 vCPUs (AMD EPYC).", "HSE06 band edges of a bulk crystal in our DFT code (5 atoms): 7 s on 16 vCPUs (AMD EPYC).", "r²SCAN+rVV10 relaxation of a slab in our DFT code, 5 runs (80 to 200 atoms): 83 to 842 s each on 16 vCPUs (AMD EPYC, Intel Xeon).", "r²SCAN+rVV10 single point of a slab in our DFT code, 2 runs (200 atoms): 1,009 to 1,081 s each on 60 vCPUs (Intel Xeon).", "r²SCAN+rVV10 single point of a slab in our DFT code, 3 runs (80 to 120 atoms): 145 to 320 s each on 16 vCPUs (AMD EPYC)."]}